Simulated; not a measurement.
{"what": "the As 3d XPS line, atom by atom", "series": ["the As 3d line in this stack, by the atom's bonds and depth, with typical atoms of the commonest and the most unlike bondings", "the core lines of Al₀.₂₅Ga₀.₇₅As on GaAs(001) and of stacks of the same bonding, by the barrier's share of Al", "the As 3d line of a film, from that of the GaAs beside it, by the film", "the As 3d line of As in each bonding at an interface, from that of the GaAs there, by the stack"], "stack": "Al₀.₂₅Ga₀.₇₅As on GaAs(001)", "model": "The clean cell has 192 atoms and is 11.3 × 11.3 Å in the plane. It repeats 18 Å of GaAs and 16 Å of Al₀.₂₅Ga₀.₇₅As, with no vacuum. The cell is a coherent (001) superlattice of 18 Å of GaAs and 16 Å of Al₀.₂₅Ga₀.₇₅As, with GaAs's r²SCAN lattice constant in the plane (a = 5.668 Å). An alloy is ordered, so that each site's four neighbours have their sublattice's mean composition, and its band edges differ somewhat from a random one's. The alloy's cation planes are in turn pure Ga and half Al, so its nearest Al lies 3.5 Å from interface 1 and 0.7 Å from interface 2. It was built from the ideal lattices, and r²SCAN relaxed its atoms and its period.", "method": "XPS binding energies by ΔSCF in VASP 6.6.1, with plane waves to 420 eV and PAW potentials, in the screened hybrid HSE06, the meta-GGA r²SCAN and the GGA PBEsol, each self-consistent. A binding energy is the total energy with one core electron taken from one atom, less the ground state's, with the atoms held. The valence electrons relax about the hole. The hole is spherical and has no spin, and the other core electrons are frozen, so there are no multiplets, spin–orbit splittings, satellites or widths. The structures were relaxed beforehand in our DFT code's HSE06. The runs have the one k-point (¼, ¼, ¼). The electron leaves the cell, and the hole's periodic images are removed by this study's own solution of Komsa and Pasquarello's model, with the layers' calculated optical permittivities. That leaves a lone hole at its nearest interface, with the thick layer on each side going on for ever, and with any layer of under 8.5 Å between them as it is. No layer has free carriers. The PAW files are Al_GW, As_GW and Ga_d. VASP's warning from BRMIX comes once, as a charged cell's run starts from neutral atoms' densities, and is harmless there. Where mixing didn't settle, a run went on by direct minimisation, and any error from FEXCP is that first try's.", "known_errors": "Against measurements, this study's HSE06 values (r²SCAN's at metals) were off on average by 0.32 eV (28.4%) in 55 shifts of atoms at interfaces or defects (with the right sign in 50 of the 51 of 0.3 eV or more), 0.33 eV (12.1%) in 16 shifts between layers (with the right sign in 16 of the 16 of 0.3 eV or more) and 0.42 eV (42% of a typical shift of 1 eV) in 38 lines counted from another element's or from a metal's Fermi level. Our marks are 25% with nine right signs in ten for each of the first two groups, and 0.5 eV for the third. By those, the first misses. Without GeO₂'s values, whose miss led us to change Ge's PAW file, the first group was 0.29 eV (26.6%) off, and the first misses. 49 more measured values have no calculated one. A measured peak's assignment to a bonding is itself often inferred, and some were measured on another shell, as Ga's and Ge's 3d. Of the shifts in the first two groups, As's 2 were 0.53 eV (54%) off. As a test of the frozen core, HSE06's shifts between gas molecules were set against all-electron ΔSCF in PySCF: As 3d was, in one shift, 0.16 eV (4%) too large. In r²SCAN, a cell of twice the area moved six shifts in three clean stacks by up to 0.04 eV (4% of a shift of 1 eV), and a 4 × 4 mesh of k-points by up to 0.01. A shift between two layers includes this model's interface dipole. Its error can only be judged from the band offsets, which have the functional's own error too.", "conventions": "A shift is positive where the binding energy is higher, and counts from a layer's mean line in the clean stack: As 3d from that of the GaAs. A mean line is that of the layer's regular inner atoms, with their mean initial state and the mean screening of up to three of them. A shift's initial-state part is that of the core's Kohn–Sham level in the ground state, and its final-state part is the rest, which comes from how the hole is screened. Each binding energy is calculated as a difference from the same line in a gas. A shift uses no measured value. The valence edge of GaAs is its bulk's, at the layer's middle in the clean stack, in each functional's own bands, and a crystal's includes spin–orbit coupling. Its distance from this cell's last filled level is our DFT code's, with r²SCAN's for PBEsol. A measurement from the Fermi level is higher by that level's height over the edge. An IAO charge is an atom's charge in our DFT code's intrinsic atomic orbitals, in HSE06, without the hole. Atoms keep their numbers in the clean stack. A depth counts from the plane that divides two layers, which an interface's own atoms can lie on either side of. Interface 1 is the (001) interface of GaAs under Al₀.₂₅Ga₀.₇₅As. Interface 2 is the (001) interface of Al₀.₂₅Ga₀.₇₅As under GaAs.", "mean_lines": [{"line": "As 3d", "layer": "GaAs", "inner_atoms": 40, "of_which_a_hole_counts_in_the_mean": 1, "shift_eV": "the zero", "As 3d binding energy from the valence edge of GaAs, less that of gaseous AsH₃ from the vacuum, eV": {"HSE06": -8.4, "r²SCAN": -8.27, "PBEsol": -7.94}, "standard_deviation_of_their_initial_state_shifts_in_PBEsol_eV": 0.0, "slope_of_the_layer's_initial_state_shifts_along_z_in_PBEsol_eV_per_nm": 0.0, "part of the line that is screening by the other layers, in the continuum model, eV": 0.0}, {"line": "As 3d", "layer": "Al₀.₂₅Ga₀.₇₅As", "inner_atoms": 24, "of_which_a_hole_counts_in_the_mean": 1, "shift_eV": {"HSE06": -0.03, "r²SCAN": -0.04, "PBEsol": -0.03}, "As 3d binding energy from the valence edge of GaAs, less that of gaseous AsH₃ from the vacuum, eV": {"HSE06": -8.44, "r²SCAN": -8.31, "PBEsol": -7.98}, "standard_deviation_of_their_initial_state_shifts_in_PBEsol_eV": 0.0, "slope_of_the_layer's_initial_state_shifts_along_z_in_PBEsol_eV_per_nm": 0.0, "part of the line that is screening by the other layers, in the continuum model, eV": 0.0}], "atoms_with_a_hole": [{"atom": "As52", "place": "9.2 Å into the GaAs from interface 1", "bonds_angstrom": {"Ga59": 2.454, "Ga64": 2.454, "Ga44": 2.455, "Ga47": 2.455}, "iao_charge": -0.08, "As 3d shift, eV": {"HSE06": 0.0, "r²SCAN": 0.0, "PBEsol": 0.0}, "parts_of_PBEsol's_shift_eV": {"initial_state": 0.0, "final_state": 0.0}}, {"atom": "As97", "place": "0.7 Å into the GaAs from interface 1", "bonds_angstrom": {"Ga89": 2.454, "Ga109": 2.455, "Ga105": 2.455, "Ga93": 2.455}, "iao_charge": -0.08, "As 3d shift, eV": {"HSE06": 0.01, "r²SCAN": 0.01, "PBEsol": 0.01}, "parts_of_PBEsol's_shift_eV": {"initial_state": 0.0, "final_state": 0.01}}, {"atom": "As151", "place": "7.8 Å into the Al₀.₂₅Ga₀.₇₅As from interface 2", "bonds_angstrom": {"Al153": 2.451, "Ga137": 2.456, "Ga143": 2.456, "Ga159": 2.456}, "iao_charge": -0.14, "As 3d shift, eV": {"HSE06": -0.03, "r²SCAN": -0.03, "PBEsol": -0.03}, "parts_of_PBEsol's_shift_eV": {"initial_state": -0.09, "final_state": 0.06}}, {"atom": "As177", "place": "2.1 Å into the Al₀.₂₅Ga₀.₇₅As from interface 2", "bonds_angstrom": {"Al186": 2.451, "Ga189": 2.456, "Ga169": 2.456, "Ga174": 2.456}, "iao_charge": -0.14, "As 3d shift, eV": {"HSE06": -0.03, "r²SCAN": -0.04, "PBEsol": -0.04}, "parts_of_PBEsol's_shift_eV": {"initial_state": -0.09, "final_state": 0.05}}, {"atom": "As7", "place": "0.7 Å into the GaAs from interface 2", "bonds_angstrom": {"Al186": 2.452, "Ga191": 2.455, "Ga16": 2.456, "Ga9": 2.456}, "iao_charge": -0.14, "As 3d shift, eV": {"HSE06": -0.05, "r²SCAN": -0.05, "PBEsol": -0.05}, "parts_of_PBEsol's_shift_eV": {"initial_state": -0.1, "final_state": 0.05}}], "agreement_of_the_functionals_on_those_shifts": {"margin": 0.1, "all methods": {"on_each_atom's_sign": {"agree": 0, "disagree": 0, "too_close_to_tell": 5}, "on_each_pair's_order": {"agree": 0, "disagree": 0, "too_close_to_tell": 10}}, "r²SCAN against HSE06": {"on_each_atom's_sign": {"agree": 0, "disagree": 0, "too_close_to_tell": 5}, "on_each_pair's_order": {"agree": 0, "disagree": 0, "too_close_to_tell": 10}, "mean_difference": -0.002, "mean_absolute_difference_as_percent_of_the_mean_size": null, "mean_absolute_difference_in_changes_between_atoms_as_percent_of_their_mean_size": null}, "PBEsol against HSE06": {"on_each_atom's_sign": {"agree": 0, "disagree": 0, "too_close_to_tell": 5}, "on_each_pair's_order": {"agree": 0, "disagree": 0, "too_close_to_tell": 10}, "mean_difference": -0.002, "mean_absolute_difference_as_percent_of_the_mean_size": null, "mean_absolute_difference_in_changes_between_atoms_as_percent_of_their_mean_size": null}}, "PBEsol's initial-state shifts of all the As atoms, with no hole": [{"layer": "GaAs", "bonded_to": "three Ga and one Al", "atoms": 8, "mean_eV": -0.1, "range_eV": [-0.1, -0.1]}, {"layer": "GaAs", "bonded_to": "four Ga", "atoms": 48, "mean_eV": 0.0, "range_eV": [0.0, 0.0]}, {"layer": "Al₀.₂₅Ga₀.₇₅As", "bonded_to": "three Ga and one Al", "atoms": 40, "mean_eV": -0.09, "range_eV": [-0.09, -0.09]}], "median minutes for one hole on 32 CPUs, with each functional starting from the last one's orbitals": {"PBEsol": 3.6, "r²SCAN": 5.5, "HSE06": 28.7}, "run_times": ["single points of the ground state in VASP, in PBEsol, then r²SCAN, then HSE06 (192 atoms): 4,078 s on 32 vCPUs (AMD EPYC).", "single points with a core hole in VASP, in PBEsol, then r²SCAN, then HSE06, 5 runs (192 atoms): 2,071 to 2,578 s each on 32 vCPUs (AMD EPYC, Intel Xeon)."]}